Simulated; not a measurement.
{"series": "Selective deposition: MoCl₅ [molybdenum pentachloride] on a layer of each inhibitor on amorphous MoO₃ with 4.1 OH per nm² (a model of molybdenum's native oxide)", "what_changes": "the inhibitor", "about": "These values are gathered from the members' own records, and the series may have further members that aren't given here. A pair of members is compared in the methods that have both. The methods disagree on it if two put it in opposite orders, each by more than any stated margin, and it's otherwise too close to tell if one is within that margin. Signs are counted likewise. A percentage is null where the mean size is within the margin. Agreement between methods doesn't show that they're right.", "quantities": [{"quantity": "the whole precursor's adsorption energy on the full layer, in eV", "methods_and_checks": ["Plane-wave PAW DFT on slabs in the DFT code. Learned potentials proposed the structures, r²SCAN+rVV10 converged them, and any other method is a single point on those. Energies have no zero-point terms. Each member has the fastest of its searched reactions, by transition-state theory at 250 °C and 10 Pa, so the sort can change along the series. A product can fall back until its by-product leaves, or until a further step uses it up, which is assumed to take a second. An H atom that splits off an arriving molecule on a metal is assumed not to return. The layer is one packing in a small periodic cell, on an ideal slab, and a missing molecule repeats in every cell. A real layer has a range of gaps, and boundaries and dirt, and can spread aside to make room. A co-reactant can also change it, as by hydrolysing a silane's remaining ligands. So these numbers don't say whether a real film grows. No barrier in a layer has been checked against a measurement. Forty cases on layers were searched again, from another seed and with twice the effort. In r²SCAN+rVV10, 76 bound states moved by 0.06 eV on average (5% of the binding), and three were lower by 0.2 to 0.9 eV. 126 reactions' tops moved by 0.15 eV (13% of their mean distance from the gas's level): 12 were lower by 0.2 to 1.3 eV, and 14 higher by 0.2 to 1.0. So the fastest rate at 250 °C moved over a hundredfold on 17 of 75 faces. Both searches share their potentials and their rules for sites, and can miss the same path. These are calculated steps on ideal slabs, and no forecast of whether or where a film grows, even where the methods agree. A rule that we built on such steps called 22 of 50 published cases of selective deposition rightly (44%), where always saying “no selectivity” gets 25."], "members": [{"member": "AcOH [acetic acid]", "r²SCAN+rVV10": -1.07, "rev-vdW-DF2": -0.98, "optB88-vdW": -1.2, "HSE06-D3(BJ)": -0.94}, {"member": "BuPO₃H₂ [butylphosphonic acid]", "r²SCAN+rVV10": -1.18, "rev-vdW-DF2": -0.99, "optB88-vdW": -1.28, "HSE06-D3(BJ)": -1.02}, {"member": "BuSH [butanethiol]", "r²SCAN+rVV10": -0.74, "rev-vdW-DF2": -0.69, "optB88-vdW": -0.97, "HSE06-D3(BJ)": -0.9}, {"member": "EtOH [ethanol]", "r²SCAN+rVV10": -1.62, "rev-vdW-DF2": -1.31, "optB88-vdW": -1.56, "HSE06-D3(BJ)": -1.3}, {"member": "SiMe₂(NMe₂)₂ [bis(dimethylamino)dimethylsilane]", "r²SCAN+rVV10": -0.86, "rev-vdW-DF2": -0.73, "optB88-vdW": -0.92, "HSE06-D3(BJ)": -0.85}, {"member": "SiMe₃(NMe₂) [(dimethylamino)trimethylsilane]", "r²SCAN+rVV10": -0.71, "rev-vdW-DF2": -0.6, "optB88-vdW": -0.86, "HSE06-D3(BJ)": -0.35}, {"member": "aniline", "r²SCAN+rVV10": -1.17, "rev-vdW-DF2": -1.04, "optB88-vdW": -1.33, "HSE06-D3(BJ)": -1.25}, {"member": "hexyne [3-hexyne]", "r²SCAN+rVV10": -0.87, "rev-vdW-DF2": -0.64, "optB88-vdW": -0.95, "HSE06-D3(BJ)": -0.68}, {"member": "pyridine", "r²SCAN+rVV10": -2.05, "rev-vdW-DF2": -1.9, "optB88-vdW": -2.17, "HSE06-D3(BJ)": -1.82}], "agreement": {"margin": 0.1, "all methods": {"on_each_member's_sign": {"agree": 9, "disagree": 0}, "on_each_pair's_order": {"agree": 24, "disagree": 1, "too_close_to_tell": 11}}, "rev-vdW-DF2 against r²SCAN+rVV10": {"on_each_member's_sign": {"agree": 9, "disagree": 0}, "on_each_pair's_order": {"agree": 28, "disagree": 0, "too_close_to_tell": 8}, "mean_difference": 0.154, "mean_absolute_difference_as_percent_of_the_mean_size": 13.5, "mean_absolute_difference_in_changes_between_members_as_percent_of_their_mean_size": 18.3}, "optB88-vdW against r²SCAN+rVV10": {"on_each_member's_sign": {"agree": 9, "disagree": 0}, "on_each_pair's_order": {"agree": 27, "disagree": 0, "too_close_to_tell": 9}, "mean_difference": -0.108, "mean_absolute_difference_as_percent_of_the_mean_size": 10.6, "mean_absolute_difference_in_changes_between_members_as_percent_of_their_mean_size": 18.2}, "HSE06-D3(BJ) against r²SCAN+rVV10": {"on_each_member's_sign": {"agree": 9, "disagree": 0}, "on_each_pair's_order": {"agree": 26, "disagree": 1, "too_close_to_tell": 9}, "mean_difference": 0.129, "mean_absolute_difference_as_percent_of_the_mean_size": 16.0, "mean_absolute_difference_in_changes_between_members_as_percent_of_their_mean_size": 42.3}}}, {"quantity": "the energy of the fastest reaction's top on the full layer, from the reactants, in eV", "methods_and_checks": ["Plane-wave PAW DFT on slabs in the DFT code. Learned potentials proposed the structures, r²SCAN+rVV10 converged them, and any other method is a single point on those. Energies have no zero-point terms. Each member has the fastest of its searched reactions, by transition-state theory at 250 °C and 10 Pa, so the sort can change along the series. A product can fall back until its by-product leaves, or until a further step uses it up, which is assumed to take a second. An H atom that splits off an arriving molecule on a metal is assumed not to return. The layer is one packing in a small periodic cell, on an ideal slab, and a missing molecule repeats in every cell. A real layer has a range of gaps, and boundaries and dirt, and can spread aside to make room. A co-reactant can also change it, as by hydrolysing a silane's remaining ligands. So these numbers don't say whether a real film grows. No barrier in a layer has been checked against a measurement. Forty cases on layers were searched again, from another seed and with twice the effort. In r²SCAN+rVV10, 76 bound states moved by 0.06 eV on average (5% of the binding), and three were lower by 0.2 to 0.9 eV. 126 reactions' tops moved by 0.15 eV (13% of their mean distance from the gas's level): 12 were lower by 0.2 to 1.3 eV, and 14 higher by 0.2 to 1.0. So the fastest rate at 250 °C moved over a hundredfold on 17 of 75 faces. Both searches share their potentials and their rules for sites, and can miss the same path. These are calculated steps on ideal slabs, and no forecast of whether or where a film grows, even where the methods agree. A rule that we built on such steps called 22 of 50 published cases of selective deposition rightly (44%), where always saying “no selectivity” gets 25."], "members": [{"member": "AcOH [acetic acid]", "note": "MoCl₅ → MoCl₄* + Cl*. Its top is a constrained structure, and no saddle. Its product has a MoOCl₄ with no bond to the face or the layer. Whether that would stay wasn't calculated. Somewhere on its path other bonds changed too, or an inhibitor was pushed up.", "r²SCAN+rVV10": -0.66, "rev-vdW-DF2": -0.54, "optB88-vdW": -0.71, "HSE06-D3(BJ)": -0.63}, {"member": "BuPO₃H₂ [butylphosphonic acid]", "note": "[C₄H₉O₃P]H* + MoCl₅ → [C₄H₉O₃P]MoCl₄* + HCl, where the inhibitor's group is in square brackets. Its top is a constrained structure, and no saddle. Somewhere on its path other bonds changed too, or an inhibitor was pushed up. Its products apart lie higher still.", "r²SCAN+rVV10": -0.44, "rev-vdW-DF2": -0.4, "optB88-vdW": -0.64, "HSE06-D3(BJ)": -0.61}, {"member": "BuSH [butanethiol]", "note": "[C₄H₉S]* + MoCl₅ → Cl* + [C₄H₉S]MoCl₄, where the inhibitor's group is in square brackets. Its top is a constrained structure, and no saddle. Somewhere on its path other bonds changed too, or an inhibitor was pushed up.", "r²SCAN+rVV10": 0.56, "rev-vdW-DF2": 0.68, "optB88-vdW": 0.4, "HSE06-D3(BJ)": 0.82}, {"member": "EtOH [ethanol]", "note": "[C₂H₅O]* + MoCl₅ → Cl* + [C₂H₅O]MoCl₄, where the inhibitor's group is in square brackets. Its top is a constrained structure, and no saddle. Its products apart lie higher still.", "r²SCAN+rVV10": -0.87, "rev-vdW-DF2": -0.64, "optB88-vdW": -0.93, "HSE06-D3(BJ)": -0.82}, {"member": "SiMe₂(NMe₂)₂ [bis(dimethylamino)dimethylsilane]", "note": "O–H* + MoCl₅ → O–MoCl₄* + HCl. Its top is a constrained structure, and no saddle. Somewhere on its path other bonds changed too, or an inhibitor was pushed up.", "r²SCAN+rVV10": -0.29, "rev-vdW-DF2": -0.09, "optB88-vdW": -0.4, "HSE06-D3(BJ)": -0.16}, {"member": "SiMe₃(NMe₂) [(dimethylamino)trimethylsilane]", "note": "O–H* + MoCl₅ → O–MoCl₄* + HCl. Its top is a constrained structure, and no saddle. Its product has a MoOCl₄ with no bond to the face or the layer. Whether that would stay wasn't calculated. The path was still rising at its top, so the true one may be higher, unless that rise was only the springs' strain. Somewhere on its path other bonds changed too, or an inhibitor was pushed up.", "r²SCAN+rVV10": -0.47, "rev-vdW-DF2": -0.22, "optB88-vdW": -0.46, "HSE06-D3(BJ)": -0.43}, {"member": "aniline", "note": "O–H* + MoCl₅ → O–MoCl₄* + HCl. Its top is a constrained structure, and no saddle.", "r²SCAN+rVV10": -0.56, "rev-vdW-DF2": -0.42, "optB88-vdW": -0.68, "HSE06-D3(BJ)": -0.52}, {"member": "hexyne [3-hexyne]", "note": "MoCl₅ → MoCl₄* + Cl*. Its product has a MoOCl₄ with no bond to the face or the layer. Whether that would stay wasn't calculated.", "r²SCAN+rVV10": -0.95, "rev-vdW-DF2": -0.77, "optB88-vdW": -1.07, "HSE06-D3(BJ)": -0.9}, {"member": "pyridine", "note": "O–H* + MoCl₅ → O–MoCl₄* + HCl. Its top is a constrained structure, and no saddle. Somewhere on its path other bonds changed too, or an inhibitor was pushed up. Its products apart lie higher still.", "r²SCAN+rVV10": -1.61, "rev-vdW-DF2": -1.46, "optB88-vdW": -1.73, "HSE06-D3(BJ)": -1.59}], "agreement": {"margin": 0.1, "all methods": {"on_each_member's_sign": {"agree": 8, "disagree": 0, "too_close_to_tell": 1}, "on_each_pair's_order": {"agree": 28, "disagree": 0, "too_close_to_tell": 8}}, "rev-vdW-DF2 against r²SCAN+rVV10": {"on_each_member's_sign": {"agree": 8, "disagree": 0, "too_close_to_tell": 1}, "on_each_pair's_order": {"agree": 30, "disagree": 0, "too_close_to_tell": 6}, "mean_difference": 0.159, "mean_absolute_difference_as_percent_of_the_mean_size": 22.3, "mean_absolute_difference_in_changes_between_members_as_percent_of_their_mean_size": 11.7}, "optB88-vdW against r²SCAN+rVV10": {"on_each_member's_sign": {"agree": 9, "disagree": 0}, "on_each_pair's_order": {"agree": 29, "disagree": 0, "too_close_to_tell": 7}, "mean_difference": -0.103, "mean_absolute_difference_as_percent_of_the_mean_size": 14.8, "mean_absolute_difference_in_changes_between_members_as_percent_of_their_mean_size": 11.1}, "HSE06-D3(BJ) against r²SCAN+rVV10": {"on_each_member's_sign": {"agree": 9, "disagree": 0}, "on_each_pair's_order": {"agree": 30, "disagree": 0, "too_close_to_tell": 6}, "mean_difference": 0.05, "mean_absolute_difference_as_percent_of_the_mean_size": 12.3, "mean_absolute_difference_in_changes_between_members_as_percent_of_their_mean_size": 17.9}}}, {"quantity": "the whole precursor's adsorption energy on the layer with one molecule missing, in eV", "methods_and_checks": ["Plane-wave PAW DFT on slabs in the DFT code. Learned potentials proposed the structures, r²SCAN+rVV10 converged them, and any other method is a single point on those. Energies have no zero-point terms. Each member has the fastest of its searched reactions, by transition-state theory at 250 °C and 10 Pa, so the sort can change along the series. A product can fall back until its by-product leaves, or until a further step uses it up, which is assumed to take a second. An H atom that splits off an arriving molecule on a metal is assumed not to return. The layer is one packing in a small periodic cell, on an ideal slab, and a missing molecule repeats in every cell. A real layer has a range of gaps, and boundaries and dirt, and can spread aside to make room. A co-reactant can also change it, as by hydrolysing a silane's remaining ligands. So these numbers don't say whether a real film grows. No barrier in a layer has been checked against a measurement. Forty cases on layers were searched again, from another seed and with twice the effort. In r²SCAN+rVV10, 76 bound states moved by 0.06 eV on average (5% of the binding), and three were lower by 0.2 to 0.9 eV. 126 reactions' tops moved by 0.15 eV (13% of their mean distance from the gas's level): 12 were lower by 0.2 to 1.3 eV, and 14 higher by 0.2 to 1.0. So the fastest rate at 250 °C moved over a hundredfold on 17 of 75 faces. Both searches share their potentials and their rules for sites, and can miss the same path. These are calculated steps on ideal slabs, and no forecast of whether or where a film grows, even where the methods agree. A rule that we built on such steps called 22 of 50 published cases of selective deposition rightly (44%), where always saying “no selectivity” gets 25."], "members": [{"member": "AcOH [acetic acid]", "r²SCAN+rVV10": -0.98, "rev-vdW-DF2": -0.9, "optB88-vdW": -1.1, "HSE06-D3(BJ)": -0.87}, {"member": "BuPO₃H₂ [butylphosphonic acid]", "r²SCAN+rVV10": -1.06, "rev-vdW-DF2": -0.94, "optB88-vdW": -1.21, "HSE06-D3(BJ)": -1.18}, {"member": "BuSH [butanethiol]", "r²SCAN+rVV10": -0.87, "rev-vdW-DF2": -0.79, "optB88-vdW": -1.11, "HSE06-D3(BJ)": -1.12}, {"member": "EtOH [ethanol]", "r²SCAN+rVV10": -1.62, "rev-vdW-DF2": -1.34, "optB88-vdW": -1.57, "HSE06-D3(BJ)": -1.33}, {"member": "SiMe₂(NMe₂)₂ [bis(dimethylamino)dimethylsilane]", "note": "It binds more strongly beyond a barrier to its entry.", "r²SCAN+rVV10": -1.45, "rev-vdW-DF2": -1.24, "optB88-vdW": -1.51, "HSE06-D3(BJ)": -1.44}, {"member": "SiMe₃(NMe₂) [(dimethylamino)trimethylsilane]", "r²SCAN+rVV10": -1.19, "rev-vdW-DF2": -1.03, "optB88-vdW": -1.36, "HSE06-D3(BJ)": -1.26}, {"member": "aniline", "r²SCAN+rVV10": -1.87, "rev-vdW-DF2": -1.66, "optB88-vdW": -1.9, "HSE06-D3(BJ)": -1.88}, {"member": "hexyne [3-hexyne]", "r²SCAN+rVV10": -0.91, "rev-vdW-DF2": -0.73, "optB88-vdW": -1.05, "HSE06-D3(BJ)": -0.53}, {"member": "pyridine", "r²SCAN+rVV10": -2.01, "rev-vdW-DF2": -1.69, "optB88-vdW": -1.96, "HSE06-D3(BJ)": -1.92}], "agreement": {"margin": 0.1, "all methods": {"on_each_member's_sign": {"agree": 9, "disagree": 0}, "on_each_pair's_order": {"agree": 27, "disagree": 2, "too_close_to_tell": 7}}, "rev-vdW-DF2 against r²SCAN+rVV10": {"on_each_member's_sign": {"agree": 9, "disagree": 0}, "on_each_pair's_order": {"agree": 30, "disagree": 0, "too_close_to_tell": 6}, "mean_difference": 0.182, "mean_absolute_difference_as_percent_of_the_mean_size": 13.7, "mean_absolute_difference_in_changes_between_members_as_percent_of_their_mean_size": 19.6}, "optB88-vdW against r²SCAN+rVV10": {"on_each_member's_sign": {"agree": 9, "disagree": 0}, "on_each_pair's_order": {"agree": 29, "disagree": 0, "too_close_to_tell": 7}, "mean_difference": -0.09, "mean_absolute_difference_as_percent_of_the_mean_size": 8.4, "mean_absolute_difference_in_changes_between_members_as_percent_of_their_mean_size": 23.5}, "HSE06-D3(BJ) against r²SCAN+rVV10": {"on_each_member's_sign": {"agree": 9, "disagree": 0}, "on_each_pair's_order": {"agree": 27, "disagree": 2, "too_close_to_tell": 7}, "mean_difference": 0.0478, "mean_absolute_difference_as_percent_of_the_mean_size": 11.1, "mean_absolute_difference_in_changes_between_members_as_percent_of_their_mean_size": 46.2}}}, {"quantity": "the energy of the fastest reaction's top on the layer with one molecule missing, from the reactants, in eV", "methods_and_checks": ["Plane-wave PAW DFT on slabs in the DFT code. Learned potentials proposed the structures, r²SCAN+rVV10 converged them, and any other method is a single point on those. Energies have no zero-point terms. Each member has the fastest of its searched reactions, by transition-state theory at 250 °C and 10 Pa, so the sort can change along the series. A product can fall back until its by-product leaves, or until a further step uses it up, which is assumed to take a second. An H atom that splits off an arriving molecule on a metal is assumed not to return. The layer is one packing in a small periodic cell, on an ideal slab, and a missing molecule repeats in every cell. A real layer has a range of gaps, and boundaries and dirt, and can spread aside to make room. A co-reactant can also change it, as by hydrolysing a silane's remaining ligands. So these numbers don't say whether a real film grows. No barrier in a layer has been checked against a measurement. Forty cases on layers were searched again, from another seed and with twice the effort. In r²SCAN+rVV10, 76 bound states moved by 0.06 eV on average (5% of the binding), and three were lower by 0.2 to 0.9 eV. 126 reactions' tops moved by 0.15 eV (13% of their mean distance from the gas's level): 12 were lower by 0.2 to 1.3 eV, and 14 higher by 0.2 to 1.0. So the fastest rate at 250 °C moved over a hundredfold on 17 of 75 faces. Both searches share their potentials and their rules for sites, and can miss the same path. These are calculated steps on ideal slabs, and no forecast of whether or where a film grows, even where the methods agree. A rule that we built on such steps called 22 of 50 published cases of selective deposition rightly (44%), where always saying “no selectivity” gets 25."], "members": [{"member": "AcOH [acetic acid]", "note": "O–H* + MoCl₅ → O–MoCl₄* + HCl. Its top is a constrained structure, and no saddle. Its products apart lie higher still.", "r²SCAN+rVV10": -0.56, "rev-vdW-DF2": -0.44, "optB88-vdW": -0.65, "HSE06-D3(BJ)": -0.55}, {"member": "BuPO₃H₂ [butylphosphonic acid]", "note": "[C₄H₉O₃P]H* + MoCl₅ → [C₄H₉O₃P]MoCl₄* + HCl, where the inhibitor's group is in square brackets. It rises to its products. Somewhere on its path other bonds changed too, or an inhibitor was pushed up."}, {"member": "BuSH [butanethiol]", "note": "O–H* + MoCl₅ → O–MoCl₄* + HCl. Its top is a constrained structure, and no saddle. Its products apart lie higher still.", "r²SCAN+rVV10": -0.48, "rev-vdW-DF2": -0.41, "optB88-vdW": -0.7, "HSE06-D3(BJ)": -0.05}, {"member": "EtOH [ethanol]", "note": "O–H* + MoCl₅ → O–MoCl₄* + HCl. Its top is a constrained structure, and no saddle.", "r²SCAN+rVV10": -0.86, "rev-vdW-DF2": -0.83, "optB88-vdW": -1.12, "HSE06-D3(BJ)": -0.7}, {"member": "SiMe₂(NMe₂)₂ [bis(dimethylamino)dimethylsilane]", "note": "O–H* + MoCl₅ → O–MoCl₄* + HCl. Its top is a constrained structure, and no saddle.", "r²SCAN+rVV10": -1.0, "rev-vdW-DF2": -0.83, "optB88-vdW": -1.14, "HSE06-D3(BJ)": -0.99}, {"member": "SiMe₃(NMe₂) [(dimethylamino)trimethylsilane]", "note": "O–H* + MoCl₅ → O–MoCl₄* + HCl. Its top is a constrained structure, and no saddle. Its products apart lie higher still.", "r²SCAN+rVV10": -0.54, "rev-vdW-DF2": -0.39, "optB88-vdW": -0.7, "HSE06-D3(BJ)": -0.34}, {"member": "aniline", "note": "O–H* + MoCl₅ → O–MoCl₄* + HCl. Its top is a constrained structure, and no saddle.", "r²SCAN+rVV10": -0.81, "rev-vdW-DF2": -0.56, "optB88-vdW": -0.84, "HSE06-D3(BJ)": -1.0}, {"member": "hexyne [3-hexyne]", "note": "O–H* + MoCl₅ → O–MoCl₄* + HCl. Its top is a constrained structure, and no saddle. Its products apart lie higher still.", "r²SCAN+rVV10": -0.48, "rev-vdW-DF2": -0.34, "optB88-vdW": -0.64, "HSE06-D3(BJ)": 0.05}, {"member": "pyridine", "note": "O–H* + MoCl₅ → O–MoCl₄* + HCl. Its top is a constrained structure, and no saddle.", "r²SCAN+rVV10": -1.3, "rev-vdW-DF2": -0.99, "optB88-vdW": -1.25, "HSE06-D3(BJ)": -1.26}], "agreement": {"margin": 0.1, "all methods": {"on_each_member's_sign": {"agree": 6, "disagree": 0, "too_close_to_tell": 2}, "on_each_pair's_order": {"agree": 19, "disagree": 1, "too_close_to_tell": 8}}, "rev-vdW-DF2 against r²SCAN+rVV10": {"on_each_member's_sign": {"agree": 8, "disagree": 0}, "on_each_pair's_order": {"agree": 20, "disagree": 0, "too_close_to_tell": 8}, "mean_difference": 0.155, "mean_absolute_difference_as_percent_of_the_mean_size": 20.6, "mean_absolute_difference_in_changes_between_members_as_percent_of_their_mean_size": 31.6}, "optB88-vdW against r²SCAN+rVV10": {"on_each_member's_sign": {"agree": 8, "disagree": 0}, "on_each_pair's_order": {"agree": 20, "disagree": 0, "too_close_to_tell": 8}, "mean_difference": -0.126, "mean_absolute_difference_as_percent_of_the_mean_size": 18.4, "mean_absolute_difference_in_changes_between_members_as_percent_of_their_mean_size": 35.1}, "HSE06-D3(BJ) against r²SCAN+rVV10": {"on_each_member's_sign": {"agree": 6, "disagree": 0, "too_close_to_tell": 2}, "on_each_pair's_order": {"agree": 20, "disagree": 0, "too_close_to_tell": 8}, "mean_difference": 0.149, "mean_absolute_difference_as_percent_of_the_mean_size": 26.0, "mean_absolute_difference_in_changes_between_members_as_percent_of_their_mean_size": 82.0}}}]}